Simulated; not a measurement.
{"material": "Pbcn CaNb₂O₆(010) on R-3c Al₂O₃(01-12)", "family": "junctions of semiconductors and insulators", "design": {"substrate": "Al2O3", "film": "CaNb2O6", "fit": 1}, "method": "One abrupt interface between two stoichiometric slabs in vacuum, at 0 K, with the film strained to the substrate. Indices are on the axes of each space group's standard setting. Each crystal was relaxed beforehand in r²SCAN+rVV10 in VASP. The learned potential PET-MAD ranked its faces and endings, and with D3 chose the arrangement, and but for magnetic metals and some other magnets set the film's thinning and inner displacements and each slab's far face, which DFT holds as they are. r²SCAN+rVV10 in our DFT code (PAW, 480 eV, dipole correction) relaxed up to 6 Å on each side of the interface, and the same atoms of each slab alone, for up to three pairs of endings. The values are those of the pair with the highest work of separation less the cost of its two cuts, which is the potential's less what the bare slabs gain in DFT. Band edges are those of the unstrained bulk crystals in HSE06, plus any spin–orbit shift from r²SCAN in VASP, lined up by the atoms' potentials in each slab's middle, and followed to the interface along any field there.", "check_against_measurements": {"summary": "The valence offsets were compared with published measurements on 103 pairs, whatever face was measured, and the conduction offsets on 40, many of them derived from measured gaps. They were 0.91 and 0.93 eV off (root mean square). Half of the valence offsets were within 0.38 eV, but 19 missed by over 1 eV, and the worst by 3.9 eV. Sorted afterwards, those with a face that is said to be made neutral by a partly filled plane, or with a warning of a field, did no better than predicting no change, and those with a gap of over 6 eV were about 1.2 eV off. The work and the dipole are unchecked. About a fifth of the library was added after this comparison: most of its magnets, ordered alloys and semimetals, every crystal of over 24 atoms, and those with Pr, Nd or a noble gas.", "properties": {"valence offset": {"bar": "missed, with a mean error in a change of 0.92 eV, against a bar of 0.35 and 1.76 for predicting no change", "least_change_taken_as_resolved": "0.95 eV"}, "conduction offset": {"bar": "missed, with a mean error in a change of 0.70 eV, against a bar of 0.35 and 1.42 for predicting no change", "least_change_taken_as_resolved": "0.95 eV"}}}, "known_limit": "Our DFT code often warns that a k-mesh, which is shifted off Γ, lacks the crystal's symmetry. For 107 bulk crystals with that warning, the HSE06 gaps were within 0.1 eV of VASP's. Its effect on the slabs is untested.", "warnings": ["Only those faces of CaNb₂O₆ that have small cells were tried, so it may have one of lower energy.", "Nothing tests how far the two crystals would react in time, or whether this interface could be grown. Other faces, endings or oxygen contents can give very different values."], "substrate": {"formula": "Al2O3", "space_group": "R-3c", "lattice_lengths_A": [4.749, 4.749, 12.952], "face": "(01-12)", "cells_in_the_ending": 1, "outer_planes_before_relaxing": "O₂, Al₂ at 0.4 Å, O₂ at 1.1 Å, Al₂ at 1.8 Å", "on_the_relaxed_bare_face": "each element's outermost atom lies at a depth of 0.0 Å for O and 0.4 Å for Al", "hse06_gap_eV": 8.2, "r2scan_rvv10_gap_without_spin_orbit_coupling_eV": 7.18, "spin_orbit_coupling_included": false, "bare_ionisation_energy_eV": 8.26, "bare_electron_affinity_eV": 0.06}, "film": {"formula": "CaNb2O6", "space_group": "Pbcn", "lattice_lengths_A": [14.981, 5.737, 5.206], "face": "(010)", "cells_in_the_ending": 1, "outer_planes_before_relaxing": "O₄, Nb₂O₂ at 0.5 Å, Ca₂ at 1.0 Å, Nb₂O₂ at 1.5 Å", "on_the_relaxed_bare_face": "each element's outermost atom lies at a depth of 0.0 Å for O, 0.9 Å for Ca and 1.0 Å for Nb", "note": "The lattice lengths are the unstrained crystal's, and the bare levels the strained film's.", "hse06_gap_eV": 5.28, "r2scan_rvv10_gap_without_spin_orbit_coupling_eV": 4.18, "spin_orbit_coupling_included": true, "bare_ionisation_energy_eV": 8.48, "bare_electron_affinity_eV": 3.2}, "fit": "1 cell of CaNb₂O₆(010) on 3 of Al₂O₃(01-12), with [001] along [01-1-1], in 72.9 Å² and 276 atoms; the film is strained by −1.8% and −4.9% in the plane and +3.9% along its normal", "values": {"valence_offset_eV": -0.6, "conduction_offset_eV": -3.51, "work_of_separation_J_per_m2": 2.21, "shortest_distance_across_A": 1.82, "interface_dipole_eV": -0.38, "alignment": "staggered (type II), with the lower conduction edge in CaNb₂O₆ and the higher valence edge in Al₂O₃"}, "standard_errors": {}, "definitions": {"valence_offset_eV": "The film's valence edge less the substrate's.", "conduction_offset_eV": "The film's conduction edge less the substrate's.", "work_of_separation_J_per_m2": "The energy to part the interface into two relaxed slabs, with the film still strained.", "shortest_distance_across_A": "The shortest distance between an atom of the substrate and one of the film.", "interface_dipole_eV": "How far joining raises the film's levels against the substrate's, from where a common vacuum level puts them."}, "search": ["the learned potential PET-MAD, with D3's dispersion, relaxed 32 placings, and has a work of separation of 2.25 J/m² for this one", "Al₂O₃ ends, before relaxing and in one cell of its face, in O₂, Al₂ at 0.4 Å, O₂ at 1.1 Å, Al₂ at 1.8 Å", "CaNb₂O₆ ends, before relaxing and in one cell of its face, in O₄, Nb₂O₂ at 0.5 Å, Ca₂ at 1.0 Å, Nb₂O₂ at 1.5 Å"], "other_endings": [], "bonding": "shortest distance across 1.82 Å (O–Al, the film's atom first); contacts within 1.17 times their covalent radii and 0.7 Å of both atoms' shortest: O–Al 8.2 per nm² at 1.82–1.98 Å, Nb–O 5.5 per nm² at 2.04–2.62 Å, Ca–O 2.7 per nm² at 2.35–2.73 Å", "structure": {"cell_A": [[0.0, 5.115, 0.0], [-14.247, 0.0, 0.0], [0.0, 0.0, 50.4]], "symbols": "O O Al Al O O Al Al O O O O Al Al O O Al Al O O O O Al Al O O Al Al O O O O Al Al O O Al Al O O O O Al Al O O Al Al O O O O Al Al O O Al Al O O O O Al Al O O Al Al O O O O Al Al O O Al Al O O O O Al Al O O Al Al O O O O Al Al O O Al Al O O O O Al Al O O Al Al O O O O Al Al O O Al Al O O O O Al Al O O Al Al O O O O Al Al O O Al Al O O O O Al Al O O Al Al O O O O O O O O Nb Nb Ca Ca Nb Nb O O O O O O O O O O O O Nb Nb Ca Ca Nb Nb O O O O O O O O O O O O Nb Nb Ca Ca Nb Nb O O O O O O O O O O O O Nb Nb Ca Ca Nb Nb O O O O O O O O O O O O Nb Nb Ca Ca Nb Nb O O O O O O O O O O O O Nb Nb Ca Ca Nb Nb O O O O O O O O O O O O Nb Nb Ca Ca Nb Nb O O O O O O", "substrate_atoms": 150, "positions_from_the_learned_potential_A": [[-6.36, 1.02, 6.52], [-5.51, 3.57, 6.52], [-4.88, 0.12, 6.93], [-6.99, 2.68, 6.93], [-8.05, 4.15, 7.44], [-8.57, 1.6, 7.44], [-7.14, 0.47, 8.21], [-9.48, 3.03, 8.21], [-5.48, 4.85, 8.66], [-6.39, 2.29, 8.66], [-8.76, 3.12, 9.94], [-7.86, 0.56, 9.94], [-7.12, 2.35, 10.32], [-4.75, 4.91, 10.32], [-5.67, 1.23, 11.03], [-6.2, 3.79, 11.03], [-9.5, 2.68, 11.74], [-7.12, 0.12, 11.74], [-7.85, 1.91, 12.09], [-8.77, 4.47, 12.09], [-6.4, 0.21, 13.44], [-5.48, 2.76, 13.44], [-4.75, 4.55, 13.79], [-7.12, 2.0, 13.79], [-8.04, 3.44, 14.5], [-8.58, 0.88, 14.5], [-7.12, 4.88, 15.21], [-9.5, 2.32, 15.21], [-5.48, 4.11, 15.57], [-6.4, 1.56, 15.57], [-8.77, 2.41, 16.91], [-7.85, 4.97, 16.91], [-7.12, 1.64, 17.27], [-4.75, 4.2, 17.27], [-5.67, 0.53, 17.95], [-6.21, 3.09, 17.94], [-9.49, 1.97, 18.68], [-7.12, 4.52, 18.69], [-7.85, 1.2, 19.04], [-8.78, 3.76, 19.04], [-6.4, 4.59, 20.36], [-5.47, 2.05, 20.34], [-4.77, 3.82, 20.78], [-7.11, 1.3, 20.76], [-8.07, 2.71, 21.5], [-8.6, 0.13, 21.47], [-7.07, 4.24, 22.18], [-9.49, 1.57, 22.12], [-5.53, 3.33, 22.51], [-6.43, 0.84, 22.43], [-1.61, 1.02, 6.52], [-0.77, 3.57, 6.52], [-0.13, 0.12, 6.93], [-2.24, 2.68, 6.93], [-3.3, 4.15, 7.44], [-3.82, 1.6, 7.44], [-2.39, 0.47, 8.21], [-4.73, 3.03, 8.21], [-0.73, 4.85, 8.66], [-1.64, 2.29, 8.66], [-4.01, 3.12, 9.94], [-3.11, 0.56, 9.94], [-2.37, 2.35, 10.32], [-0.0, 4.91, 10.32], [-0.92, 1.23, 11.03], [-1.45, 3.79, 11.03], [-4.75, 2.68, 11.74], [-2.37, 0.12, 11.74], [-3.1, 1.91, 12.09], [-4.02, 4.47, 12.09], [-1.65, 0.21, 13.44], [-0.73, 2.76, 13.44], [-0.0, 4.55, 13.79], [-2.37, 2.0, 13.79], [-3.29, 3.44, 14.5], [-3.83, 0.88, 14.5], [-2.37, 4.88, 15.21], [-4.75, 2.32, 15.21], [-0.73, 4.11, 15.57], [-1.65, 1.56, 15.57], [-4.02, 2.41, 16.91], [-3.1, 4.97, 16.91], [-2.37, 1.64, 17.27], [-0.0, 4.2, 17.27], [-0.92, 0.53, 17.95], [-1.45, 3.09, 17.95], [-4.75, 1.97, 18.68], [-2.38, 4.53, 18.7], [-3.1, 1.21, 19.04], [-4.03, 3.76, 19.04], [-1.64, 4.6, 20.37], [-0.74, 2.06, 20.35], [-0.02, 3.83, 20.74], [-2.41, 1.33, 20.77], [-3.33, 2.76, 21.51], [-3.85, 0.17, 21.46], [-2.39, 4.29, 22.17], [-4.82, 1.61, 22.15], [-0.82, 3.37, 22.55], [-1.69, 0.88, 22.44], [-11.11, 1.02, 6.52], [-10.26, 3.57, 6.52], [-9.63, 0.12, 6.93], [-11.74, 2.68, 6.93], [-12.8, 4.15, 7.44], [-13.32, 1.6, 7.44], [-11.89, 0.47, 8.21], [-14.23, 3.03, 8.21], [-10.23, 4.85, 8.66], [-11.14, 2.29, 8.66], [-13.51, 3.12, 9.94], [-12.61, 0.56, 9.94], [-11.87, 2.35, 10.32], [-9.5, 4.91, 10.32], [-10.42, 1.23, 11.03], [-10.95, 3.79, 11.03], [-14.25, 2.68, 11.74], [-11.87, 0.12, 11.74], [-12.6, 1.91, 12.09], [-13.52, 4.47, 12.09], [-11.15, 0.21, 13.44], [-10.23, 2.76, 13.44], [-9.5, 4.55, 13.79], [-11.87, 2.0, 13.79], [-12.79, 3.44, 14.5], [-13.33, 0.88, 14.5], [-11.87, 4.88, 15.21], [-14.25, 2.32, 15.21], [-10.23, 4.11, 15.57], [-11.15, 1.56, 15.57], [-13.52, 2.41, 16.91], [-12.6, 4.97, 16.91], [-11.87, 1.64, 17.27], [-9.5, 4.2, 17.27], [-10.42, 0.53, 17.96], [-10.96, 3.09, 17.96], [-0.0, 1.97, 18.68], [-11.87, 4.53, 18.7], [-12.6, 1.2, 19.04], [-13.52, 3.76, 19.03], [-11.14, 4.61, 20.4], [-10.23, 2.04, 20.36], [-9.49, 3.81, 20.77], [-11.87, 1.32, 20.76], [-12.84, 2.73, 21.44], [-13.34, 0.14, 21.47], [-11.85, 4.24, 22.15], [-0.04, 1.56, 22.08], [-10.25, 3.32, 22.5], [-11.2, 0.92, 22.53], [-7.52, 1.05, 43.87], [-4.68, 4.07, 43.88], [-11.85, 1.72, 43.62], [-0.37, 3.41, 43.63], [-9.55, 3.5, 43.44], [-2.65, 1.63, 43.44], [-8.44, 5.01, 42.87], [-3.76, 0.11, 42.88], [-13.23, 0.0, 42.96], [-6.1, 2.56, 42.64], [-10.82, 2.46, 42.39], [-1.39, 2.67, 42.39], [-9.68, 0.89, 41.86], [-2.52, 4.24, 41.86], [-7.24, 4.26, 41.79], [-4.96, 0.86, 41.79], [-11.81, 3.95, 41.73], [-0.39, 1.18, 41.73], [-0.34, 3.76, 40.87], [-11.86, 1.37, 40.86], [-4.84, 3.35, 40.66], [-7.35, 1.78, 40.66], [-2.46, 1.79, 40.43], [-9.74, 3.34, 40.43], [-1.27, 0.14, 40.15], [-10.93, 4.99, 40.14], [-6.1, 0.0, 39.92], [-13.23, 2.57, 39.52], [-3.76, 2.78, 39.38], [-8.44, 2.35, 39.38], [-2.6, 4.42, 39.04], [-9.59, 0.7, 39.04], [-0.18, 0.74, 38.89], [-12.02, 4.39, 38.88], [-4.74, 1.32, 38.65], [-7.46, 3.8, 38.65], [-7.45, 1.25, 37.88], [-4.75, 3.88, 37.88], [-11.99, 1.8, 37.67], [-0.22, 3.33, 37.68], [-9.55, 3.2, 37.45], [-2.65, 1.92, 37.45], [-8.43, 4.88, 37.18], [-3.78, 0.25, 37.18], [-13.22, 0.01, 36.98], [-6.1, 2.57, 36.59], [-10.89, 2.33, 36.38], [-1.31, 2.8, 36.38], [-9.76, 0.66, 36.11], [-2.45, 4.47, 36.1], [-7.34, 4.35, 35.87], [-4.86, 0.78, 35.88], [-11.85, 3.83, 35.69], [-0.35, 1.31, 35.68], [-0.35, 3.86, 34.89], [-11.85, 1.27, 34.89], [-4.86, 3.34, 34.7], [-7.34, 1.79, 34.7], [-2.45, 1.91, 34.47], [-9.76, 3.22, 34.47], [-1.31, 0.24, 34.2], [-10.89, 4.89, 34.2], [-6.1, 0.01, 33.99], [-13.23, 2.57, 33.6], [-3.77, 2.81, 33.4], [-8.43, 2.32, 33.4], [-2.65, 4.48, 33.12], [-9.55, 0.65, 33.12], [-0.22, 0.77, 32.9], [-11.98, 4.36, 32.9], [-4.74, 1.32, 32.7], [-7.46, 3.81, 32.7], [-7.45, 1.25, 31.91], [-4.75, 3.88, 31.92], [-11.99, 1.8, 31.71], [-0.22, 3.33, 31.71], [-9.55, 3.2, 31.49], [-2.65, 1.92, 31.49], [-8.43, 4.88, 31.22], [-3.78, 0.25, 31.21], [-13.22, 0.01, 31.01], [-6.1, 2.57, 30.63], [-10.89, 2.33, 30.42], [-1.31, 2.8, 30.42], [-9.76, 0.66, 30.15], [-2.45, 4.47, 30.14], [-7.34, 4.35, 29.91], [-4.86, 0.78, 29.91], [-11.85, 3.83, 29.72], [-0.35, 1.31, 29.72], [-0.36, 3.85, 28.92], [-11.85, 1.28, 28.93], [-4.89, 3.32, 28.68], [-7.32, 1.8, 28.74], [-2.47, 1.9, 28.52], [-9.73, 3.23, 28.52], [-1.34, 0.23, 28.27], [-10.87, 4.9, 28.27], [-6.11, 0.01, 27.97], [-13.22, 2.56, 27.66], [-3.78, 2.78, 27.41], [-8.41, 2.34, 27.45], [-2.63, 4.43, 27.1], [-9.58, 0.7, 27.11], [-0.19, 0.8, 27.04], [-12.0, 4.32, 27.04], [-4.66, 1.27, 26.67], [-7.55, 3.82, 26.67], [-7.39, 1.21, 26.02], [-4.76, 3.86, 25.91], [-11.84, 1.71, 25.71], [-0.32, 3.41, 25.74], [-9.86, 3.56, 25.48], [-2.34, 1.6, 25.57], [-8.56, 5.02, 25.22], [-3.62, 0.15, 25.21], [-13.21, 0.01, 25.3], [-6.13, 2.52, 24.64], [-10.98, 2.5, 24.36], [-1.17, 2.59, 24.42], [-9.27, 1.27, 24.05], [-2.68, 4.03, 24.06], [-7.63, 4.12, 23.95], [-4.4, 1.16, 23.93], [-12.26, 3.77, 23.86], [-13.98, 1.51, 23.88]], "relaxed_positions_A": [[-6.36, 1.02, 6.52], [-5.51, 3.57, 6.52], [-4.88, 0.12, 6.93], [-6.99, 2.68, 6.93], [-8.05, 4.15, 7.44], [-8.57, 1.6, 7.44], [-7.14, 0.47, 8.21], [-9.48, 3.03, 8.21], [-5.48, 4.85, 8.66], [-6.39, 2.29, 8.66], [-8.76, 3.12, 9.94], [-7.86, 0.56, 9.94], [-7.12, 2.35, 10.32], [-4.75, 4.91, 10.32], [-5.67, 1.23, 11.03], [-6.2, 3.79, 11.03], [-9.5, 2.68, 11.74], [-7.12, 0.12, 11.74], [-7.85, 1.91, 12.09], [-8.77, 4.47, 12.09], [-6.4, 0.21, 13.44], [-5.48, 2.76, 13.44], [-4.75, 4.55, 13.79], [-7.12, 2.0, 13.79], [-8.04, 3.44, 14.5], [-8.58, 0.88, 14.5], [-7.12, 4.88, 15.21], [-9.5, 2.32, 15.21], [-5.48, 4.11, 15.57], [-6.4, 1.56, 15.57], [-8.77, 2.41, 16.91], [-7.85, 4.97, 16.91], [-7.12, 1.64, 17.27], [-4.75, 4.2, 17.27], [-5.67, 0.53, 17.97], [-6.21, 3.09, 17.96], [-9.49, 1.97, 18.68], [-7.12, 4.52, 18.68], [-7.85, 1.2, 19.05], [-8.77, 3.75, 19.05], [-6.41, 4.59, 20.36], [-5.47, 2.05, 20.35], [-4.77, 3.82, 20.78], [-7.1, 1.3, 20.76], [-8.06, 2.71, 21.51], [-8.6, 0.13, 21.49], [-7.06, 4.24, 22.17], [-9.48, 1.57, 22.12], [-5.52, 3.33, 22.52], [-6.43, 0.85, 22.44], [-1.61, 1.02, 6.52], [-0.77, 3.57, 6.52], [-0.13, 0.12, 6.93], [-2.24, 2.68, 6.93], [-3.3, 4.15, 7.44], [-3.82, 1.6, 7.44], [-2.39, 0.47, 8.21], [-4.73, 3.03, 8.21], [-0.73, 4.85, 8.66], [-1.64, 2.29, 8.66], [-4.01, 3.12, 9.94], [-3.11, 0.56, 9.94], [-2.37, 2.35, 10.32], [-0.0, 4.91, 10.32], [-0.92, 1.23, 11.03], [-1.45, 3.79, 11.03], [-4.75, 2.68, 11.74], [-2.37, 0.12, 11.74], [-3.1, 1.91, 12.09], [-4.02, 4.47, 12.09], [-1.65, 0.21, 13.44], [-0.73, 2.76, 13.44], [0.0, 4.55, 13.79], [-2.37, 2.0, 13.79], [-3.29, 3.44, 14.5], [-3.83, 0.88, 14.5], [-2.37, 4.88, 15.21], [-4.75, 2.32, 15.21], [-0.73, 4.11, 15.57], [-1.65, 1.56, 15.57], [-4.02, 2.41, 16.91], [-3.1, 4.97, 16.91], [-2.37, 1.64, 17.27], [0.0, 4.2, 17.27], [-0.92, 0.53, 17.97], [-1.45, 3.09, 17.97], [-4.75, 1.97, 18.67], [-2.38, 4.53, 18.7], [-3.1, 1.21, 19.05], [-4.02, 3.76, 19.05], [-1.65, 4.6, 20.39], [-0.74, 2.06, 20.36], [-0.01, 3.82, 20.73], [-2.41, 1.33, 20.76], [-3.32, 2.75, 21.52], [-3.85, 0.16, 21.47], [-2.39, 4.29, 22.17], [-4.82, 1.61, 22.14], [-0.82, 3.37, 22.56], [-1.69, 0.89, 22.46], [-11.11, 1.02, 6.52], [-10.26, 3.57, 6.52], [-9.63, 0.12, 6.93], [-11.74, 2.68, 6.93], [-12.8, 4.15, 7.44], [-13.32, 1.6, 7.44], [-11.89, 0.47, 8.21], [-14.23, 3.03, 8.21], [-10.23, 4.85, 8.66], [-11.14, 2.29, 8.66], [-13.51, 3.12, 9.94], [-12.61, 0.56, 9.94], [-11.87, 2.35, 10.32], [-9.5, 4.91, 10.32], [-10.42, 1.23, 11.03], [-10.95, 3.79, 11.03], [-14.25, 2.68, 11.74], [-11.87, 0.12, 11.74], [-12.6, 1.91, 12.09], [-13.52, 4.47, 12.09], [-11.15, 0.21, 13.44], [-10.23, 2.76, 13.44], [-9.5, 4.55, 13.79], [-11.87, 2.0, 13.79], [-12.79, 3.44, 14.5], [-13.33, 0.88, 14.5], [-11.87, 4.88, 15.21], [-14.25, 2.32, 15.21], [-10.23, 4.11, 15.57], [-11.15, 1.56, 15.57], [-13.52, 2.41, 16.91], [-12.6, 4.97, 16.91], [-11.87, 1.64, 17.27], [-9.5, 4.2, 17.27], [-10.42, 0.53, 17.98], [-10.96, 3.09, 17.98], [-0.0, 1.97, 18.67], [-11.87, 4.53, 18.69], [-12.6, 1.2, 19.05], [-13.51, 3.76, 19.04], [-11.14, 4.62, 20.41], [-10.22, 2.04, 20.37], [-9.48, 3.81, 20.76], [-11.87, 1.32, 20.75], [-12.84, 2.72, 21.45], [-13.33, 0.13, 21.48], [-11.86, 4.23, 22.15], [-0.03, 1.56, 22.07], [-10.25, 3.32, 22.51], [-11.19, 0.92, 22.56], [-7.54, 1.03, 43.88], [-4.7, 4.05, 43.88], [-11.87, 1.7, 43.63], [-0.39, 3.39, 43.63], [-9.57, 3.48, 43.45], [-2.67, 1.6, 43.45], [-8.46, 4.99, 42.88], [-3.78, 0.09, 42.88], [-13.25, -0.02, 42.97], [-6.12, 2.54, 42.64], [-10.84, 2.44, 42.39], [-1.41, 2.64, 42.39], [-9.7, 0.87, 41.86], [-2.54, 4.22, 41.86], [-7.26, 4.24, 41.79], [-4.98, 0.83, 41.8], [-11.83, 3.93, 41.73], [-0.4, 1.16, 41.74], [-0.36, 3.74, 40.87], [-11.88, 1.35, 40.87], [-4.86, 3.32, 40.67], [-7.37, 1.75, 40.66], [-2.47, 1.77, 40.44], [-9.76, 3.32, 40.44], [-1.29, 0.11, 40.15], [-10.95, 4.97, 40.15], [-6.12, -0.02, 39.93], [-13.25, 2.54, 39.52], [-3.77, 2.76, 39.38], [-8.46, 2.32, 39.38], [-2.62, 4.4, 39.04], [-9.61, 0.68, 39.04], [-0.2, 0.71, 38.89], [-12.04, 4.36, 38.89], [-4.76, 1.3, 38.66], [-7.48, 3.78, 38.66], [-7.47, 1.22, 37.88], [-4.77, 3.86, 37.88], [-12.01, 1.78, 37.68], [-0.24, 3.3, 37.68], [-9.57, 3.18, 37.46], [-2.67, 1.9, 37.46], [-8.44, 4.85, 37.18], [-3.79, 0.23, 37.18], [-13.24, -0.02, 36.98], [-6.12, 2.54, 36.59], [-10.91, 2.31, 36.38], [-1.33, 2.77, 36.38], [-9.78, 0.63, 36.11], [-2.47, 4.45, 36.11], [-7.36, 4.32, 35.88], [-4.88, 0.76, 35.88], [-11.87, 3.8, 35.69], [-0.37, 1.28, 35.69], [-0.37, 3.84, 34.9], [-11.87, 1.24, 34.89], [-4.88, 3.31, 34.71], [-7.36, 1.76, 34.7], [-2.47, 1.89, 34.47], [-9.78, 3.19, 34.47], [-1.33, 0.21, 34.2], [-10.91, 4.87, 34.2], [-6.12, -0.02, 33.99], [-13.24, 2.54, 33.6], [-3.79, 2.79, 33.4], [-8.45, 2.29, 33.4], [-2.67, 4.46, 33.13], [-9.57, 0.62, 33.13], [-0.24, 0.75, 32.9], [-12.0, 4.33, 32.91], [-4.76, 1.3, 32.7], [-7.48, 3.78, 32.7], [-7.47, 1.22, 31.92], [-4.77, 3.86, 31.92], [-12.01, 1.78, 31.72], [-0.24, 3.3, 31.72], [-9.57, 3.18, 31.49], [-2.67, 1.9, 31.49], [-8.44, 4.85, 31.22], [-3.79, 0.23, 31.22], [-13.24, -0.02, 31.02], [-6.12, 2.54, 30.63], [-10.91, 2.31, 30.42], [-1.33, 2.77, 30.42], [-9.78, 0.63, 30.15], [-2.47, 4.45, 30.15], [-7.36, 4.32, 29.91], [-4.88, 0.76, 29.92], [-11.87, 3.8, 29.73], [-0.37, 1.28, 29.73], [-0.38, 3.83, 28.93], [-11.87, 1.25, 28.94], [-4.91, 3.3, 28.69], [-7.34, 1.77, 28.75], [-2.5, 1.86, 28.53], [-9.75, 3.22, 28.53], [-1.37, 0.21, 28.25], [-10.88, 4.87, 28.26], [-6.13, -0.02, 27.95], [-13.24, 2.54, 27.66], [-3.81, 2.75, 27.41], [-8.42, 2.31, 27.45], [-2.64, 4.39, 27.11], [-9.6, 0.69, 27.12], [-0.21, 0.78, 27.04], [-12.02, 4.29, 27.04], [-4.68, 1.23, 26.68], [-7.57, 3.8, 26.67], [-7.41, 1.18, 26.04], [-4.78, 3.82, 25.91], [-11.85, 1.69, 25.72], [-0.34, 3.38, 25.74], [-9.87, 3.54, 25.47], [-2.35, 1.56, 25.57], [-8.59, 4.98, 25.21], [-3.64, 0.12, 25.21], [-13.23, -0.01, 25.29], [-6.17, 2.48, 24.61], [-11.01, 2.46, 24.33], [-1.18, 2.57, 24.4], [-9.26, 1.25, 24.06], [-2.69, 4.01, 24.06], [-7.63, 4.12, 23.94], [-4.41, 1.13, 23.93], [-12.27, 3.76, 23.86], [-13.97, 1.5, 23.88]], "largest_force_eV_per_A": 0.053}, "notes_on_the_results": {"warnings": ["In the slab of CaNb₂O₆, the elements' potentials have shifted from the bulk's by amounts that differ by 0.38 eV, and their mean places its edges."]}, "run_times": ["structure search with the learned potential PET-MAD and D3 (276 atoms): 908 s on 16 vCPUs (Intel Xeon).", "r²SCAN+rVV10 potentials and edges of a bulk crystal in our DFT code, 2 runs (10 to 36 atoms): 8 to 12 s each on 16 vCPUs (AMD EPYC).", "HSE06 band edges of a bulk crystal in our DFT code (10 atoms): 20 s on 16 vCPUs (Intel Xeon).", "HSE06 band edges of a bulk crystal in our DFT code (36 atoms): 21 s on 60 vCPUs (AMD EPYC).", "r²SCAN+rVV10 relaxation of a slab in our DFT code, 3 runs (126 to 276 atoms): 98 to 1,038 s each on 16 vCPUs (AMD EPYC, Intel Xeon).", "r²SCAN+rVV10 single point of a slab in our DFT code, 3 runs (126 to 276 atoms): 44 to 345 s each on 16 vCPUs (AMD EPYC, Intel Xeon)."]}